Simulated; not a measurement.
{"series": "Local modes of Ca_Zr–N_O in monoclinic ZrO₂, by charge", "what_changes": "the charge", "about": "These values are gathered from the members' own records, and the series may have further members that aren't given here. A pair of members is compared in the methods that have both. The methods disagree on it if two put it in opposite orders, each by more than any stated margin, and it's otherwise too close to tell if one is within that margin. Signs are counted likewise. A percentage is null where the mean size is within the margin. Agreement between methods doesn't show that they're right.", "quantities": [{"quantity": "the harmonic wavenumber of the highest local vibrational mode of the defect's light atoms and their neighbours, in cm⁻¹", "methods_and_checks": ["Plane-wave PAW DFT in VASP, by finite displacements, in cells of 64 to 224 sites. Each method relaxes the defect itself, on one fixed lattice. A mode counts as local only outside the host's phonon bands, so a defect with none may still vibrate faster than one whose mode lies in a gap between them. Another method's value is for the mode that is highest in r²SCAN, though it may not be that method's own highest. It's r²SCAN's value times their ratio, which may be from a smaller cell or fewer k-points. A small v is a vacancy. For modes of heavier atoms, r²SCAN passed a check against 45 measured lines in semiconductors, with none in an oxide. It found no mode for one. Its harmonic values of the rest were 2.0% off on average and 9% at worst, and its changes between defects in one host were 8% off, with the right sign in 269 of the 270 that were over 3%. HSE06 was about 2% off, and PBEsol and RPBE 3 to 4% too low."], "members": [{"member": "+1", "note": "In r²SCAN it lies 77% above the host's phonon bands. The light atom with the largest share is N (55%), which is nearest to O at 1.25 Å and Zr at 2.37 Å.", "r²SCAN": 1425.0, "HSE06": 1538.0, "PBEsol": 1407.0, "RPBE": 1374.0}, {"member": "+3", "note": "In r²SCAN it lies 71% above the host's phonon bands. The light atom with the largest share is N (56%), which is nearest to O at 1.24 Å and O at 1.28 Å. Its form may be metastable in r²SCAN.", "r²SCAN": 1381.0, "HSE06": 1504.0, "PBEsol": 1365.0, "RPBE": 1338.0}], "agreement": {"margin": 10.0, "all methods": {"on_each_member's_sign": {"agree": 2, "disagree": 0}, "on_each_pair's_order": {"agree": 1, "disagree": 0}}, "HSE06 against r²SCAN": {"on_each_member's_sign": {"agree": 2, "disagree": 0}, "on_each_pair's_order": {"agree": 1, "disagree": 0}, "mean_difference": 118.0, "mean_absolute_difference_as_percent_of_the_mean_size": 8.4, "mean_absolute_difference_in_changes_between_members_as_percent_of_their_mean_size": 22.7}, "PBEsol against r²SCAN": {"on_each_member's_sign": {"agree": 2, "disagree": 0}, "on_each_pair's_order": {"agree": 1, "disagree": 0}, "mean_difference": -17.0, "mean_absolute_difference_as_percent_of_the_mean_size": 1.2, "mean_absolute_difference_in_changes_between_members_as_percent_of_their_mean_size": 4.5}, "RPBE against r²SCAN": {"on_each_member's_sign": {"agree": 2, "disagree": 0}, "on_each_pair's_order": {"agree": 1, "disagree": 0}, "mean_difference": -47.0, "mean_absolute_difference_as_percent_of_the_mean_size": 3.3, "mean_absolute_difference_in_changes_between_members_as_percent_of_their_mean_size": 18.2}}}]}